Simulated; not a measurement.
{"property": "nucleation of a metal on a surface: a small cluster, flat against heaped", "metal": "Ti", "atoms": 2, "substrate": "β-Si₃N₄(10-10) with 4.5 NH₂ and 4.5 NH per nm²", "series": ["Ti clusters on β-Si₃N₄(10-10) with 4.5 NH₂ and 4.5 NH per nm², by the number of atoms", "Clusters of 2 atoms on β-Si₃N₄(10-10) with 4.5 NH₂ and 4.5 NH per nm², by the metal", "Clusters of 2 Ti atoms, by the substrate"], "slab": "The slab was cut from the bulk crystal, with six planes of Si. Its lowest layers are held at the bulk's places, and their cut bonds are capped with H. Its top was annealed with the learned potential PET-MAD-S 1.6, and r²SCAN+rVV10 then chose among several forms. Its cell has 120 atoms.", "method": "Plane-wave PAW DFT, with a dipole correction, a 2×2 k-mesh and 0.03 eV of Gaussian smearing, from which the energies are extrapolated to none. r²SCAN+rVV10 (cutoff 510 eV) chose the structures. PBEsol (510 eV) and rev-vdW-DF2 (510 eV) relaxed those again wherever they give a value, with no wider search. All are on r²SCAN+rVV10's lattice. HSE06+D3(BJ) (510 eV) gives single points on r²SCAN+rVV10's structures. In the DFT code each final energy had a search for lower electronic states with collinear spins, which doesn't try every magnetic order. There is no spin–orbit, zero-point or thermal term, and no vibrations were calculated. The free atom is in each method's lowest state, which needn't be the real atom's.", "search": "The learned potentials PET-MAD-S v1.6.0 and PET-OMat-S v1.0.0 (with D3) and a third one relaxed 350 random, grown and altered starts, and any that split or came within 4.3 Å of its periodic image was dropped. r²SCAN+rVV10 at 450 eV on a 1×1 k-mesh shifted off Γ began to relax 18 of their low structures, and went on with 9, of which 4 had the full settings. A potential also chose some of the relaxations' steps, but every structure here ends on DFT's own forces (at most 0.06 eV/Å, or 0.08 in the other relaxed methods).", "definitions": "A cluster is heaped if an atom sits on top of others, or stands over 1.2 Å above one and clearly further from the slab, so an upright one counts. Any other is called flat, and can be tilted, puckered or even three-dimensional. Either may be a saddle. One under which a bond of the slab has parted counts apart, as reacted. Reactions, alloying and defects weren't searched for. But for their difference, the energies are of the lower of flat and heaped, and a positive binding is a gain.", "known_errors": "This method missed our own marks against measurements. In r²SCAN+rVV10, dimers' binding on metals had a median error of 47% (0.09 eV; always guessing the measured median gives 34%), too strong in 6 of 14, with the right sign in 10 of 11 changes over 0.1 eV. Lone atoms' binding, nearly all on metals, had a median error of 26% (0.53 eV; always guessing the measured median gives 15%), too strong in 21 of 26, with the right sign in 48 of 62 changes over 0.1 eV. Whether the flat cluster of six is the lower gave the observed wetting in 50 of 59 pairs, and wrongly said 'wets' in 9 and 'does not wet' in 0, while guessing that metals alone are wetted gets 50. No nitride, silica or passivated face was among these. A search of twice the effort from another seed, on 25 random pairs of this sort, ended over 0.1 eV lower for 8 of 129 structures and as much higher for 1 (by at most 1.2 eV, or 11% of that one's binding against free atoms). It found 6 forms that the first hadn't, and missed 3. With a denser mesh (and a metal one layer thicker) or a wider sheet, the binding per atom of 12 clusters of four against free atoms moved by at most 0.09 eV (2%). Heaped less flat moved by at most 0.11 eV (10% of its mean size), but for one case whose new search missed the lowest heap, by 2.0 eV.", "doubts": ["Some of these results are doubtful; see the notes after them."], "note": "Its flat form's atoms differ in height by 1.3 Å, so that form isn't a level layer.", "energies_eV": {"heaped less flat, for the whole cluster (positive if flat is lower)": {"r²SCAN+rVV10": 0.14, "PBEsol": 1.55, "rev-vdW-DF2": 0.66, "HSE06+D3(BJ)": -0.23}, "binding per atom, against lone adatoms": {"r²SCAN+rVV10": 0.47, "PBEsol": 1.29, "rev-vdW-DF2": 0.86, "HSE06+D3(BJ)": 0.44}, "binding of the last atom, against a lone adatom": {"r²SCAN+rVV10": 0.93, "PBEsol": 2.59, "rev-vdW-DF2": 1.73, "HSE06+D3(BJ)": 0.87}, "energy per atom over the bulk metal": {"r²SCAN+rVV10": 2.94, "PBEsol": 2.7, "rev-vdW-DF2": 2.87}, "binding per atom, against free atoms": {"r²SCAN+rVV10": 1.94, "PBEsol": 3.12, "rev-vdW-DF2": 2.52, "HSE06+D3(BJ)": 1.9}}, "agreement_on_the_sign": {"heaped less flat, for the whole cluster (positive if flat is lower)": "the methods disagree", "binding per atom, against lone adatoms": "all 4 methods agree"}, "reacted_over_the_lowest_intact_in_r²SCAN+rVV10_eV": -2.33, "structures_in_r²SCAN+rVV10": {"surface_cell_ang": [[11.56, 0.0], [-1.57, 11.45]], "flat": {"shape": "a line", "raised_atoms": 0, "distances_between_neighbours_ang": [2.05], "each_atom's_nearest_in_the_slab_ang": ["H 2.26, N 2.30, N 2.44, N 2.52", "N 2.25, N 2.42"], "heights_over_the_clean_slab's_highest_atom_but_H_ang": [-0.53, 0.78], "largest_move_of_a_slab_atom_but_H_ang": 0.34, "bader_charge_e": 0.43, "atoms'_Hirshfeld_moments_muB": [1.2, 0.6], "moment_of_the_cell_muB": 2.0, "highest_filled_and_lowest_empty_level_on_the_mesh_from_the_vacuum_eV": [-2.78, -1.89], "binding_within_the_cluster_lifted_off_and_frozen_eV": 1.45, "binding_of_that_frozen_cluster_to_the_slab_eV": 2.43, "distance_to_its_periodic_image_ang": 10.1, "atoms_from_its_middle_ang": ["Ti -0.12 -0.78 -0.65", "Ti 0.12 0.78 0.65"], "nearest_slab_atoms_ang": ["N 2.10 1.60 -0.05", "H -2.10 -0.16 -1.53", "N -1.61 -0.48 -2.38", "N -0.24 3.04 -0.13", "N 0.59 -2.39 -2.34", "N 1.08 0.37 -2.55", "H 2.78 0.95 0.33", "H 1.14 -2.97 -1.71", "H 0.36 3.58 0.49", "H 2.32 2.53 0.29", "Si -0.58 0.76 -3.01", "H -1.19 3.29 0.16", "Si 1.65 -1.19 -3.05", "Si 2.13 1.56 -1.82"]}, "heaped": {"shape": "a line", "raised_atoms": 1, "distances_between_neighbours_ang": [2.57], "each_atom's_nearest_in_the_slab_ang": ["H 3.21", "N 2.24, N 2.26, H 2.53"], "heights_over_the_clean_slab's_highest_atom_but_H_ang": [1.72, -0.51], "largest_move_of_a_slab_atom_but_H_ang": 0.31, "bader_charge_e": 0.2, "atoms'_Hirshfeld_moments_muB": [2.6, 2.8], "moment_of_the_cell_muB": 6.0, "highest_filled_and_lowest_empty_level_on_the_mesh_from_the_vacuum_eV": [-2.89, -1.98], "binding_within_the_cluster_lifted_off_and_frozen_eV": 1.42, "binding_of_that_frozen_cluster_to_the_slab_eV": 2.32, "distance_to_its_periodic_image_ang": 10.8, "atoms_from_its_middle_ang": ["Ti 0.46 -0.45 1.11", "Ti -0.46 0.45 -1.11"], "nearest_slab_atoms_ang": ["N 0.50 -0.63 -2.83", "N -1.69 1.30 -2.81", "H 1.07 -1.23 -2.22", "H -2.42 1.82 -2.30", "H 1.38 2.33 -0.22", "N 0.97 2.12 -2.97", "Si 1.57 0.59 -3.51", "Si -0.64 2.54 -3.50", "H -2.26 -2.11 -0.10", "H 3.22 0.83 -0.25"]}, "reacted": {"shape": "a line", "distances_between_neighbours_ang": [2.45], "each_atom's_nearest_in_the_slab_ang": ["H 1.86, N 2.19, N 2.38, N 2.43", "H 1.87, N 2.20, N 2.41, N 2.42, N 2.43"], "heights_over_the_clean_slab's_highest_atom_but_H_ang": [-0.62, -0.67], "slab_bonds_parted": {"H–N": 1}, "largest_move_of_a_slab_atom_but_H_ang": 0.52, "bader_charge_e": 1.86, "atoms'_Hirshfeld_moments_muB": [1.5, -1.3], "moment_of_the_cell_muB": 0.0, "highest_filled_and_lowest_empty_level_on_the_mesh_from_the_vacuum_eV": [-2.38, -1.72], "distance_to_its_periodic_image_ang": 9.8, "atoms_from_its_middle_ang": ["Ti 0.94 -0.79 0.03", "Ti -0.94 0.79 -0.03"], "nearest_slab_atoms_ang": ["H 0.05 0.09 1.40", "N -0.57 -0.73 -1.57", "N 2.71 0.69 0.59", "N -2.76 1.12 -1.57", "N -0.14 2.04 -1.93", "N 2.11 0.06 -1.92", "N 0.38 2.73 0.59", "N 1.59 -2.67 -1.55", "H -3.34 1.50 -0.81", "Si 0.44 0.42 -2.29", "H 3.49 0.07 0.89", "H 1.04 2.36 1.26", "H 2.12 -3.25 -0.90", "Si -1.78 2.37 -2.30", "Si 2.67 -1.52 -2.29", "H -0.15 3.49 1.02", "H 2.62 1.40 1.31", "Si 3.07 1.21 -1.05", "Si 0.86 3.13 -1.04"]}}, "states_in_HSE06+D3(BJ)": {"flat": {"moment_of_the_cell_muB": 2.0, "highest_filled_and_lowest_empty_level_on_the_mesh_from_the_vacuum_eV": [-2.81, -1.67]}, "heaped": {"moment_of_the_cell_muB": 6.0, "highest_filled_and_lowest_empty_level_on_the_mesh_from_the_vacuum_eV": [-3.06, -1.48]}, "clean slab": {"band_edges_from_the_vacuum_on_a_2x2_mesh_through_Gamma_eV": [-5.44, -0.76]}, "D3's_part_of_heaped_less_flat_which_can_jump_with_coordination_eV": 0.1}, "lone_adatom": {"binding_against_the_free_atom_eV": {"r²SCAN+rVV10": 1.47, "PBEsol": 1.83, "rev-vdW-DF2": 1.65, "HSE06+D3(BJ)": 1.46}, "in_r²SCAN+rVV10": {"each_atom's_nearest_in_the_slab_ang": ["N 2.26, N 2.40, N 2.47, H 2.54, H 2.55"], "heights_over_the_clean_slab's_highest_atom_but_H_ang": [-0.46], "largest_move_of_a_slab_atom_but_H_ang": 0.8, "bader_charge_e": 0.37, "atoms'_Hirshfeld_moments_muB": [3.0], "moment_of_the_cell_muB": 4.0, "highest_filled_and_lowest_empty_level_on_the_mesh_from_the_vacuum_eV": [-2.23, -1.64]}}, "free_atom's_unpaired_electrons": {"r²SCAN+rVV10": 4.0, "PBEsol": 4.0, "rev-vdW-DF2": 3.5, "HSE06+D3(BJ)": 2.0}, "bulk_metal_cohesive_energy_eV": {"r²SCAN+rVV10": 4.88, "PBEsol": 5.82, "rev-vdW-DF2": 5.38}, "clean_slab_in_r²SCAN+rVV10": {"band_edges_from_the_vacuum_on_a_2x2_mesh_through_Gamma_eV": [-4.8, -0.71]}, "notes_on_the_results": {"doubts": ["Under the lone adatom, a slab atom over 4.5 Å away moved by 0.8 Å, so its energy may include a change of the surface itself.", "Under the heaped cluster, a slab atom over 4.5 Å away moved by 1.0 Å, so its energy may include a change of the surface itself.", "With 2 Ti a reacted structure lies lower in r²SCAN+rVV10, so the intact ones that the energies use are only metastable."]}, "run_times": ["relaxations with a learned potential, and not DFT, 6 runs (121 to 122 atoms): 1 to 18 s each on one shared H100.", "search for a cluster's structures on the learned potential PET-MAD-S v1.6.0, 2 runs (121 to 122 atoms): 959 to 977 s each on 8 vCPUs (AMD EPYC, Intel Xeon).", "search for a cluster's structures on the learned potential PET-OMat-S v1.0.0, 2 runs (121 to 122 atoms): 525 to 1,246 s each on 8 vCPUs (AMD EPYC, Intel Xeon).", "r²SCAN+rVV10 points of a first look at a cluster, in the DFT code, 14 runs (121 to 122 atoms): 13 to 21 s each on one H100.", "r²SCAN+rVV10 points of a first look at a cluster (first steps chosen on PET-MAD-S v1.6.0, corrected to them), in the DFT code, 5 runs (121 to 122 atoms): 24 to 33 s each on one H100.", "r²SCAN+rVV10 points of a first look at a cluster (first steps chosen on PET-OMat-S v1.0.0, corrected to them), in the DFT code, 8 runs (121 to 122 atoms): 20 to 35 s each on one H100.", "r²SCAN+rVV10 points that relax a cluster, in the DFT code, 7 runs (121 to 122 atoms): 14 to 50 s each on one H100.", "r²SCAN+rVV10 points that relax a cluster (first steps chosen on PET-MAD-S v1.6.0, corrected to them), in the DFT code, 2 runs (122 atoms): 46 to 49 s each on one H100.", "r²SCAN+rVV10 points that relax a cluster (first steps chosen on PET-OMat-S v1.0.0, corrected to them), in the DFT code, 4 runs (121 to 122 atoms): 21 to 49 s each on one H100.", "r²SCAN+rVV10 points that relax a cluster, with the search for lower states, in the DFT code, 3 runs (121 to 122 atoms): 46 to 77 s each on one H100.", "r²SCAN+rVV10 points that relax a cluster, with the search for lower states (first steps chosen on PET-MAD-S v1.6.0, corrected to them), in the DFT code (122 atoms): 66 s on one H100.", "r²SCAN+rVV10 points that relax a cluster, with the search for lower states (first steps chosen on PET-OMat-S v1.0.0, corrected to them), in the DFT code, 2 runs (121 to 122 atoms): 54 to 69 s each on one H100.", "PBEsol points that relax a cluster, with the search for lower states, in the DFT code, 4 runs (122 atoms): 33 to 70 s each on one H100.", "rev-vdW-DF2 points that relax a cluster, with the search for lower states, in the DFT code, 2 runs (122 atoms): 44 to 45 s each on one H100.", "HSE06+D3(BJ) single point of a cluster on its slab, with the search for lower states, in the DFT code, 3 runs (121 to 122 atoms): 68 to 150 s each on one H100.", "r²SCAN+rVV10 single points of a cluster lifted off its slab, with the search for lower states, in the DFT code, 2 runs (2 atoms): 14 to 18 s each on one H100.", "r²SCAN+rVV10 relaxation of a clean slab (120 atoms): 208 s on 16 vCPUs (Intel Xeon).", "test of whether clusters break a slab's bonds, on the learned potential PET-MAD-S v1.6.0 (124 atoms): 402 s on 4 vCPUs (Intel Xeon).", "test of whether clusters break a slab's bonds, on the learned potential PET-OMat-S v1.0.0 (124 atoms): 369 s on 4 vCPUs (AMD EPYC).", "drawing of a cluster's random starts, 14 runs (121 to 126 atoms): 3 to 4 s each on 4 vCPUs (AMD EPYC, Intel Xeon).", "PBEsol relaxation of a clean slab, 2 runs (120 atoms): 81 to 234 s each on 16 vCPUs (Intel Xeon).", "PBEsol points that relax a cluster, with the search for lower states (first steps chosen on PET-OMat-S v1.0.0, corrected to them), in the DFT code (121 atoms): 67 s on one H100.", "rev-vdW-DF2 relaxation of a clean slab, 2 runs (120 atoms): 147 to 148 s each on 16 vCPUs (AMD EPYC, Intel Xeon).", "rev-vdW-DF2 points that relax a cluster, with the search for lower states (first steps chosen on PET-OMat-S v1.0.0, corrected to them), in the DFT code (121 atoms): 42 s on one H100.", "r²SCAN+rVV10 single point of a clean slab, with the search for lower states, in the DFT code (120 atoms): 169 s on 16 vCPUs (Intel Xeon).", "r²SCAN+rVV10 states of a free atom in the DFT code (1 atoms): 75 s on 8 vCPUs (AMD EPYC).", "r²SCAN+rVV10 relaxation of a bulk metal in the DFT code (2 atoms): 17 s on 8 vCPUs (AMD EPYC).", "r²SCAN+rVV10 single point of a clean slab, for its band edges, in the DFT code (120 atoms): 8 s on one H200.", "PBEsol single point of a clean slab, with the search for lower states, in the DFT code (120 atoms): 57 s on 16 vCPUs (AMD EPYC).", "PBEsol states of a free atom in the DFT code (1 atoms): 69 s on 8 vCPUs (AMD EPYC).", "PBEsol relaxation of a bulk metal in the DFT code (2 atoms): 9 s on 8 vCPUs (AMD EPYC).", "rev-vdW-DF2 single point of a clean slab, with the search for lower states, in the DFT code (120 atoms): 72 s on 16 vCPUs (AMD EPYC).", "rev-vdW-DF2 states of a free atom in the DFT code (1 atoms): 124 s on 8 vCPUs (AMD EPYC).", "rev-vdW-DF2 relaxation of a bulk metal in the DFT code (2 atoms): 12 s on 8 vCPUs (AMD EPYC).", "HSE06+D3(BJ) single point of a clean slab, with the search for lower states, in the DFT code (120 atoms): 41 s on one H200.", "HSE06+D3(BJ) states of a free atom in the DFT code (1 atoms): 41 s on 8 vCPUs (AMD EPYC).", "HSE06+D3(BJ) single point of a clean slab, for its band edges, in the DFT code (120 atoms): 10 s on one H200."]}